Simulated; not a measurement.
{"formula": "Y6MgSn2S14", "space_group": "P3", "property": "band gap", "method": {"name": "HSE06, without phonons or spin–orbit coupling, but for the values that name the coupling", "program": "dft", "known_error": "In our tests on 150 semiconductors to which it gave 1 to 4 eV, HSE06 missed the measured gap by 0.3 eV on average, and was up to about 1 eV too narrow in ionic ones."}, "notes": ["HSE06's band edges were sought on its k-mesh, at points where the ground state's bands lie at or near their edges, and where its own levels pointed to a narrower gap. So a place that symmetry doesn't fix is usually taken from those bands, and is only rough.", "The change that spin–orbit coupling makes to the gap is from HSE06 made self-consistent with it.", "Coordinates of k are in the reciprocal axes of the conventional cell."], "caution": "The crystal's structure or ground state is in some doubt; see the notes after the results.", "values": {"band_gap_eV": 2.85, "gap_type": "direct", "valence_top_at": "near k = (0, 0, 0.33)", "conduction_bottom_at": "near k = (0, 0, 0.33)", "least_direct_gap_eV": 2.85, "band_gap_with_spin_orbit_eV": 2.83, "least_direct_gap_with_spin_orbit_eV": 2.83}, "structure": {"cell": {"a": 9.714, "c": 6.223}, "sites": [["Y", "3d", 0.1532, 0.3578, 0], ["Y", "3d", 0.3642, 0.2116, 0.5122], ["Mg", "1a", 0, 0, 0.3326], ["Sn", "1b", "1/3", "2/3", 0.4379], ["Sn", "1c", "2/3", "1/3", 0.9498], ["S", "1b", "1/3", "2/3", 0.8203], ["S", "1c", "2/3", "1/3", 0.3303], ["S", "3d", 0.1104, 0.2507, 0.583], ["S", "3d", 0.0822, 0.5603, 0.2584], ["S", "3d", 0.2504, 0.1381, 0.105], ["S", "3d", 0.5193, 0.0821, 0.7695]], "relaxed_in": "r²SCAN", "starting_structure": "a guess, made by putting other elements into a known structure and scaling its cell"}, "ground_state": {"method": "r²SCAN", "program": "dft", "energy_above_hull_meV_per_atom": 31, "band_gap_eV": 2.26, "band_gap_with_spin_orbit_eV": 2.25, "magnetic_order": "none"}, "notes_on_the_results": {"notes": ["The remaining notes are on the crystal's structure and ground state.", "The crystal's relaxation moved far from the starting structure."]}, "run_times": {"this_property": ["HSE06 single point with band energies, 2 runs (23 atoms): 34 s (9 k-points, bands at 2 k-points) and 89 s (24 k-points, bands at 4 k-points) on 16 vCPUs (AMD EPYC).", "HSE06+SOC single point with band energies (23 atoms, 9 k-points, bands at 2 k-points): 3.1 min on 32 vCPUs (AMD EPYC).", "Together these used 2.2 vCPU-hours."]}}